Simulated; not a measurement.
{"formula": "Sc2Mn4Si5", "space_group": "Ibam", "property": "Bader charges", "method": {"name": "r²SCAN, with Bader's analysis of the density", "program": "our DFT code", "known_error": "In our tests on over 100 crystals, our DFT code's and VASP's mean charges of an element differed by 0.01 e in the median, and by about 0.3 e at most, in perchlorates, where our DFT code's match a calculation with all the electrons."}, "notes": ["Sites are numbered by element in the order of the structure's list, and are given only where an element's atoms differ by 0.05 e or more.", "A Bader charge is not an oxidation state: in a salt it's usually smaller, and in an alloy it also counts how the atoms share the space.", "Our own script averages the atoms' charges, and gives any maximum of the density on a bond between two like atoms of a non-metal or metalloid to those atoms.", "Electrons between the atoms, as in an electride, count as an atom's unless the density has a maximum there.", "The remaining notes are on the crystal's structure and ground state.", "r²SCAN can give a metal moments that are too large, or that the real one lacks, and can choose the wrong order."], "caution": "The crystal's structure or ground state is in some doubt; see the notes after the results.", "structure": {"cell": {"a": 7.589, "b": 15.981, "c": 5.039}, "sites": [["Sc", "8j", 0.1199, 0.1421, 0], ["Mn", "8g", 0, 0.3069, 0.25], ["Mn", "8j", 0.2499, 0.4414, 0], ["Si", "4a", 0, 0, 0.25], ["Si", "8j", 0.0713, 0.5665, 0], ["Si", "8j", 0.2057, 0.7895, 0]], "relaxed_in": "r²SCAN", "starting_structure": "a guess, made by putting other elements into another crystal's structure, and relaxing or resizing it with learned potentials"}, "values": {"mean_charges_e": {"Sc": 1.48, "Mn": 0.26, "Si": -0.8}, "charges_of_unlike_sites_e": {"Mn1": 0.23, "Mn2": 0.29, "Si1": -0.93, "Si2": -0.53, "Si3": -1.0}, "mean_basin_volumes_Å3": {"Sc": 10.1, "Mn": 11.9, "Si": 16.9}}, "ground_state": {"method": "r²SCAN", "program": "our DFT code", "energy_above_hull_meV_per_atom": 0, "magnetic_order": "antiferromagnetic"}, "notes_on_the_results": {"notes": ["The remaining notes are on the crystal's structure and ground state.", "A non-collinear magnetic order, of which none was calculated, is likely to be lower.", "In its magnetic order, a distortion shifts atoms by up to 0.01 Å, which is averaged out in the structure that is given."]}, "run_times": {"this_property": ["Our DFT code, r²SCAN single point with Bader charges (22 atoms, 320 k-points, spin-polarised): 3.3 min on 16 vCPUs (AMD EPYC)."]}}